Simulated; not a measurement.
{"material": "P2₁/m Ta₂Se₃(10-1) on I4/mmm Ca₄As₂O(001)", "family": "metals on semiconductors and insulators", "design": {"substrate": "Ca4As2O", "film": "Ta2Se3", "fit": 1}, "method": "One abrupt interface between two stoichiometric slabs in vacuum, at 0 K, with the film strained to the substrate. Indices are on the axes of each space group's standard setting. Each crystal was relaxed beforehand in r²SCAN+rVV10 in VASP. The learned potential PET-MAD ranked its faces and endings, and with D3 chose the arrangement, and but for magnetic metals and some other magnets set the film's thinning and inner displacements and each slab's far face, which DFT holds as they are. r²SCAN+rVV10 in our DFT code (PAW, 480 eV, dipole correction) relaxed up to 6 Å on each side of the interface, and the same atoms of each slab alone, for up to three pairs of endings. The values are those of the pair with the highest work of separation less the cost of its two cuts, which is the potential's less what the bare slabs gain in DFT. Band edges are those of the unstrained bulk crystals in HSE06, plus any spin–orbit shift from r²SCAN in VASP, lined up by the atoms' potentials in each slab's middle, and followed to the interface along any field there.", "check_against_measurements": {"summary": "The barriers were compared with published measurements on 249 pairs, whatever face was measured and with a pair's two barriers related by its measured gap, and were 0.45 eV off for electrons and 0.53 for holes (root mean square), with the largest misses on wide gaps. Their differences between two substrates under one metal beat predicting none, though for electrons only narrowly without the gaps of over 5 eV, but those between two metals on one substrate didn't: they were 0.44 eV off against 0.38, though 70% of those measured at 0.2 eV or more had the right sign. The works were compared with those of 62 pairs, mostly from liquid drops on ceramics or glass and then raised by 28% (the median by which the solid metals' calculated surface energies exceed their liquids' measured surface tensions), and were 0.76 J/m² too high on average, most of all on nitrides, SiC and diamond, and their differences were worse than predicting none (1.04 against 0.54 J/m²). The dipole is unchecked. Where two metals' barriers were calculated to differ by 0.65 eV or more, the measured difference was typically a third of that, so a ranking of metals is the calculation's, and may not hold in real contacts. The 25 electron barriers that were calculated at 0.6 eV or less, with 1.5 eV or more for holes, were 0.5 eV too low on average. About a fifth of the library was added after this comparison: most of its magnets, ordered alloys and semimetals, every crystal of over 24 atoms, and those with Pr, Nd or a noble gas. Eleven electron barriers with those metals, seven of them Cr's, were then 0.77 eV off, or 0.43 without Cr on BN, which was 2.2 eV too low. Three more were stopped unfinished.", "properties": {"electron barrier": {"bar": "missed, with an error in a change of substrate of 0.63 eV, against a bar of 0.40 and 1.31 for predicting no change", "least_change_taken_as_resolved": "0.65 eV"}, "hole barrier": {"bar": "missed, with an error in a change of substrate of 0.80 eV, against a bar of 0.40 and 1.71 for predicting no change", "least_change_taken_as_resolved": "0.8 eV"}}, "failed": {"a barrier's change between two metals on one substrate": "an error of 0.44 eV, against a bar of 0.40 and 0.38 for predicting no change", "work of separation": "an error in a change of 1.04 J/m², against a bar of 0.45 and 0.54 for predicting no change"}}, "known_limit": "Against measurements of liquid metals on crystals with a gap, this method's works of separation did worse than predicting no change. They are those of ideal, clean faces, and can be many times the measured ones, above all on diamond, SiC and nitrides. Our DFT code often warns that a k-mesh, which is shifted off Γ, lacks the crystal's symmetry. For 107 bulk crystals with that warning, the HSE06 gaps were within 0.1 eV of VASP's. Its effect on the slabs is untested.", "warnings": ["Nothing tests how far the two crystals would react in time, or whether this interface could be grown. Other faces, endings or oxygen contents can give very different values."], "substrate": {"formula": "Ca4As2O", "space_group": "I4/mmm", "lattice_lengths_A": [4.53, 4.53, 15.358], "face": "(001)", "cells_in_the_ending": 1, "outer_planes_before_relaxing": "Ca, As at 0.5 Å, Ca₂O at 2.6 Å", "on_the_relaxed_bare_face": "each element's outermost atom lies at a depth of 0.0 Å for Ca, 0.4 Å for As and 2.5 Å for O", "hse06_gap_eV": 1.86, "r2scan_rvv10_gap_without_spin_orbit_coupling_eV": 1.55, "spin_orbit_coupling_included": true, "bare_ionisation_energy_eV": 3.9, "bare_electron_affinity_eV": 2.05}, "film": {"formula": "Ta2Se3", "space_group": "P2_1/m", "lattice_lengths_A": [6.552, 3.415, 9.216], "face": "(10-1)", "cells_in_the_ending": 1, "outer_planes_before_relaxing": "Se₂, Se at 0.5 Å, Ta at 0.8 Å, Ta₂ at 1.8 Å", "on_the_relaxed_bare_face": "each element's outermost atom lies at a depth of 0.0 Å for Se and 1.0 Å for Ta", "note": "The lattice lengths are the unstrained crystal's, and the bare levels the strained film's.", "bare_work_function_eV": 4.56}, "fit": "3 cells of Ta₂Se₃(10-1) on 5 of Ca₄As₂O(001), with [010] along [2-10], in 102.6 Å² and 165 atoms; the film is strained by +2.2% and −1.1% in the plane and −0.4% along its normal", "values": {"electron_barrier_eV": 1.48, "hole_barrier_eV": 0.38, "work_of_separation_J_per_m2": 0.56, "shortest_distance_across_A": 2.95, "interface_dipole_eV": 1.03}, "standard_errors": {}, "definitions": {"electron_barrier_eV": "The substrate's conduction edge less the Fermi level.", "hole_barrier_eV": "The Fermi level less the substrate's valence edge.", "work_of_separation_J_per_m2": "The energy to part the interface into two relaxed slabs, with the film still strained.", "shortest_distance_across_A": "The shortest distance between an atom of the substrate and one of the film.", "interface_dipole_eV": "How far joining raises the film's levels against the substrate's, from where a common vacuum level puts them."}, "search": ["the learned potential PET-MAD, with D3's dispersion, relaxed 32 placings, and has a work of separation of 0.69 J/m² for this one", "Ca₄As₂O ends, before relaxing and in one cell of its face, in Ca, As at 0.5 Å, Ca₂O at 2.6 Å", "Ta₂Se₃ ends, before relaxing and in one cell of its face, in Se₂, Se at 0.5 Å, Ta at 0.8 Å, Ta₂ at 1.8 Å"], "other_endings": [], "bonding": "shortest distance across 2.95 Å (Se–Ca, the film's atom first); contacts within 1.17 times their covalent radii and 0.7 Å of both atoms' shortest: Se–Ca 6.8 per nm² at 2.95–3.32 Å, Ta–Ca 1.0 per nm² at 3.58 Å", "structure": {"cell_A": [[4.53, 9.061, 0.0], [-9.061, 4.53, 0.0], [0.0, 0.0, 46.08]], "symbols": "Ca As Ca Ca O As Ca Ca As Ca Ca O As Ca Ca As Ca Ca O As Ca Ca As Ca Ca O As Ca Ca As Ca Ca O As Ca Ca As Ca Ca O As Ca Ca As Ca Ca O As Ca Ca As Ca Ca O As Ca Ca As Ca Ca O As Ca Ca As Ca Ca O As Ca Ca As Ca Ca O As Ca Ca As Ca Ca O As Ca Ca As Ca Ca O As Ca Ca As Ca Ca O As Ca Ca As Ca Ca O As Ca Se Se Se Ta Ta Ta Ta Se Se Se Se Se Se Ta Ta Ta Ta Se Se Se Se Se Se Ta Ta Ta Ta Se Se Se Se Se Se Ta Ta Ta Ta Se Se Se Se Se Se Ta Ta Ta Ta Se Se Se Se Se Se Ta Ta Ta Ta Se Se Se", "substrate_atoms": 105, "positions_from_the_learned_potential_A": [[-4.53, 4.53, 6.84], [-2.27, 6.79, 7.24], [-2.27, 4.53, 9.35], [-4.53, 6.8, 9.36], [-4.53, 4.53, 9.31], [-2.27, 6.8, 11.45], [-4.53, 4.53, 11.98], [-2.27, 6.8, 14.4], [-4.53, 4.53, 14.93], [-4.53, 6.8, 17.03], [-2.27, 4.53, 17.03], [-2.27, 6.8, 17.03], [-0.0, 9.06, 19.13], [-2.27, 6.8, 19.66], [-4.53, 4.53, 22.08], [-2.27, 6.8, 22.61], [-2.24, 4.52, 24.81], [-4.51, 6.8, 24.77], [-4.53, 4.54, 24.75], [-2.09, 6.7, 26.99], [0.07, 8.99, 27.23], [-4.53, 9.06, 6.84], [-2.27, 11.32, 7.24], [-2.27, 9.06, 9.35], [-4.53, 11.33, 9.36], [-4.53, 9.06, 9.31], [-2.27, 11.33, 11.45], [-4.53, 9.06, 11.98], [-2.27, 11.33, 14.4], [-4.53, 9.06, 14.93], [-4.53, 11.33, 17.03], [-2.27, 9.06, 17.03], [-2.27, 11.33, 17.03], [-4.53, 4.53, 19.13], [-2.27, 11.33, 19.66], [-4.53, 9.06, 22.08], [-2.27, 11.33, 22.61], [-2.27, 9.05, 24.74], [-4.54, 11.33, 24.67], [-4.51, 9.05, 24.66], [-2.32, 11.34, 26.67], [-4.71, 4.44, 27.28], [0.0, 0.0, 6.84], [-6.8, 6.79, 7.24], [-6.8, 4.53, 9.35], [-0.0, 2.27, 9.36], [4.53, 9.06, 9.31], [-6.8, 6.8, 11.45], [-9.06, 4.53, 11.98], [-6.8, 6.8, 14.4], [-9.06, 4.53, 14.93], [0.0, 2.27, 17.03], [-6.8, 4.53, 17.03], [-6.8, 6.8, 17.03], [-4.53, 9.06, 19.13], [-6.8, 6.8, 19.66], [-9.06, 4.53, 22.08], [-6.8, 6.8, 22.61], [-6.81, 4.55, 24.66], [-0.01, 2.29, 24.74], [-0.02, 0.01, 24.68], [-6.79, 6.82, 26.71], [-4.55, 9.2, 27.42], [0.0, 4.53, 6.84], [2.26, 6.79, 7.24], [2.26, 4.53, 9.35], [-0.0, 6.8, 9.36], [-0.0, 4.53, 9.31], [2.27, 6.8, 11.45], [0.0, 4.53, 11.98], [2.27, 6.8, 14.4], [0.0, 4.53, 14.93], [0.0, 6.8, 17.03], [-6.8, 9.06, 17.03], [2.27, 6.8, 17.03], [4.53, 9.06, 19.13], [2.27, 6.8, 19.66], [0.0, 4.53, 22.08], [2.27, 6.8, 22.61], [-6.79, 9.04, 24.67], [0.01, 6.77, 24.68], [0.01, 4.52, 24.53], [2.26, 6.8, 26.7], [4.47, 9.02, 27.3], [0.0, 9.06, 6.84], [-2.27, 2.26, 7.24], [2.26, 9.06, 9.35], [-0.0, 11.33, 9.36], [-0.0, 9.06, 9.31], [-2.27, 2.27, 11.45], [0.0, 9.06, 11.98], [-2.27, 2.27, 14.4], [0.0, 9.06, 14.93], [-4.53, 2.27, 17.03], [2.27, 9.06, 17.03], [-2.27, 2.27, 17.03], [-0.0, 4.53, 19.13], [-2.27, 2.27, 19.66], [0.0, 9.06, 22.08], [-2.27, 2.27, 22.61], [2.26, 9.07, 24.68], [-0.01, 11.33, 24.7], [-0.0, 9.05, 24.74], [-2.32, 2.29, 26.87], [0.23, 4.61, 27.49], [-7.08, 5.28, 39.1], [-0.34, 11.36, 39.24], [-1.39, 2.44, 38.8], [4.06, 9.16, 38.31], [-2.06, 12.21, 37.55], [-3.57, 3.53, 37.41], [-0.63, 2.06, 36.28], [-4.17, 13.27, 35.98], [-5.28, 4.38, 35.76], [1.33, 10.52, 35.66], [-0.52, 2.01, 33.32], [-2.94, 12.66, 33.27], [-4.05, 3.78, 32.98], [1.43, 10.46, 32.73], [4.36, 8.89, 31.61], [-6.2, 4.82, 31.46], [-3.22, 3.3, 30.63], [2.21, 10.01, 30.23], [-7.9, 5.66, 29.77], [-1.16, 11.76, 29.88], [-4.06, 11.32, 39.1], [-1.86, 8.34, 39.24], [1.63, 8.48, 38.8], [2.55, 6.14, 38.31], [-3.57, 9.19, 37.55], [-0.55, 9.57, 37.41], [2.39, 8.1, 36.28], [-5.68, 10.25, 35.98], [-2.26, 10.42, 35.76], [-0.18, 7.5, 35.66], [2.48, 8.04, 33.36], [-4.47, 9.62, 33.25], [-1.05, 9.8, 33.05], [-0.1, 7.42, 32.67], [2.93, 6.06, 31.59], [-3.16, 10.89, 31.49], [-0.22, 9.41, 30.72], [0.72, 7.09, 30.15], [-4.81, 11.69, 29.7], [-2.7, 8.81, 29.86], [-5.57, 8.3, 39.1], [-3.37, 5.32, 39.24], [0.12, 5.46, 38.8], [1.04, 3.12, 38.31], [-5.08, 6.17, 37.55], [-2.06, 6.55, 37.41], [0.88, 5.08, 36.28], [-7.19, 7.23, 35.98], [-3.77, 7.4, 35.76], [-1.69, 4.48, 35.66], [0.99, 5.02, 33.29], [-5.95, 6.61, 33.23], [-2.58, 6.8, 32.9], [-1.58, 4.45, 32.65], [1.4, 2.9, 31.57], [-4.71, 7.88, 31.43], [-1.72, 6.39, 30.53], [-0.8, 3.99, 30.2], [-6.44, 8.77, 29.76], [-4.24, 5.73, 29.88]], "relaxed_positions_A": [[-4.53, 4.53, 6.84], [-2.27, 6.79, 7.24], [-2.27, 4.53, 9.35], [-4.53, 6.8, 9.36], [-4.53, 4.53, 9.31], [-2.27, 6.8, 11.45], [-4.53, 4.53, 11.98], [-2.27, 6.8, 14.4], [-4.53, 4.53, 14.93], [-4.53, 6.8, 17.03], [-2.27, 4.53, 17.03], [-2.27, 6.8, 17.03], [0.0, 9.06, 19.13], [-2.27, 6.8, 19.66], [-4.53, 4.53, 22.08], [-2.27, 6.8, 22.61], [-2.26, 4.52, 24.76], [-4.51, 6.8, 24.74], [-4.54, 4.53, 24.73], [-2.17, 6.75, 26.92], [0.05, 8.97, 27.22], [-4.53, 9.06, 6.84], [-2.27, 11.32, 7.24], [-2.27, 9.06, 9.35], [-4.53, 11.33, 9.36], [-4.53, 9.06, 9.31], [-2.27, 11.33, 11.45], [-4.53, 9.06, 11.98], [-2.27, 11.33, 14.4], [-4.53, 9.06, 14.93], [-4.53, 11.33, 17.03], [-2.27, 9.06, 17.03], [-2.27, 11.33, 17.03], [-4.53, 4.53, 19.13], [-2.27, 11.33, 19.66], [-4.53, 9.06, 22.08], [-2.27, 11.33, 22.61], [-2.27, 9.06, 24.72], [-4.55, 11.32, 24.67], [-4.52, 9.05, 24.63], [-2.32, 11.32, 26.67], [-4.67, 4.47, 27.26], [0.0, 0.0, 6.84], [-6.8, 6.79, 7.24], [-6.8, 4.53, 9.35], [-0.0, 2.27, 9.36], [4.53, 9.06, 9.31], [-6.8, 6.8, 11.45], [-9.06, 4.53, 11.98], [-6.8, 6.8, 14.4], [-9.06, 4.53, 14.93], [0.0, 2.27, 17.03], [-6.8, 4.53, 17.03], [-6.8, 6.8, 17.03], [-4.53, 9.06, 19.13], [-6.8, 6.8, 19.66], [-9.06, 4.53, 22.08], [-6.8, 6.8, 22.61], [-6.81, 4.54, 24.66], [-0.02, 2.27, 24.73], [-0.02, 0.01, 24.68], [-6.78, 6.81, 26.71], [-4.54, 9.14, 27.41], [0.0, 4.53, 6.84], [2.26, 6.79, 7.24], [2.26, 4.53, 9.35], [-0.0, 6.8, 9.36], [-0.0, 4.53, 9.31], [2.27, 6.8, 11.45], [0.0, 4.53, 11.98], [2.27, 6.8, 14.4], [0.0, 4.53, 14.93], [0.0, 6.8, 17.03], [-6.8, 9.06, 17.03], [2.27, 6.8, 17.03], [4.53, 9.06, 19.13], [2.27, 6.8, 19.66], [0.0, 4.53, 22.08], [2.27, 6.8, 22.61], [-6.78, 9.05, 24.68], [0.01, 6.77, 24.67], [0.0, 4.52, 24.66], [2.26, 6.79, 26.7], [4.48, 9.01, 27.3], [0.0, 9.06, 6.84], [-2.27, 2.26, 7.24], [2.26, 9.06, 9.35], [-0.0, 11.33, 9.36], [-0.0, 9.06, 9.31], [-2.27, 2.27, 11.45], [0.0, 9.06, 11.98], [-2.27, 2.27, 14.4], [0.0, 9.06, 14.93], [-4.53, 2.27, 17.03], [2.27, 9.06, 17.03], [-2.27, 2.27, 17.03], [0.0, 4.53, 19.13], [-2.27, 2.27, 19.66], [0.0, 9.06, 22.08], [-2.27, 2.27, 22.61], [2.26, 9.07, 24.68], [-0.01, 11.32, 24.7], [-0.0, 9.05, 24.74], [-2.33, 2.29, 26.85], [0.11, 4.58, 27.36], [-7.08, 5.31, 39.19], [-0.35, 11.38, 39.33], [-1.39, 2.46, 38.88], [4.05, 9.18, 38.39], [-2.06, 12.23, 37.63], [-3.57, 3.55, 37.5], [-0.63, 2.08, 36.36], [-4.18, 13.29, 36.06], [-5.29, 4.41, 35.84], [1.32, 10.54, 35.75], [-0.52, 2.03, 33.37], [-2.94, 12.69, 33.33], [-4.02, 3.79, 33.04], [1.45, 10.48, 32.75], [4.36, 8.91, 31.66], [-6.18, 4.82, 31.49], [-3.21, 3.32, 30.67], [2.24, 10.03, 30.27], [-7.85, 5.65, 29.76], [-1.15, 11.77, 29.89], [-4.06, 11.35, 39.19], [-1.86, 8.36, 39.33], [1.63, 8.5, 38.88], [2.54, 6.16, 38.39], [-3.57, 9.21, 37.63], [-0.55, 9.59, 37.5], [2.39, 8.12, 36.36], [-5.69, 10.27, 36.06], [-2.27, 10.45, 35.84], [-0.19, 7.52, 35.75], [2.49, 8.07, 33.43], [-4.47, 9.64, 33.26], [-1.02, 9.81, 33.11], [-0.08, 7.44, 32.68], [2.94, 6.15, 31.63], [-3.13, 10.94, 31.52], [-0.21, 9.45, 30.75], [0.72, 7.11, 30.15], [-4.77, 11.7, 29.73], [-2.68, 8.81, 29.89], [-5.57, 8.33, 39.19], [-3.37, 5.34, 39.33], [0.12, 5.48, 38.88], [1.03, 3.14, 38.39], [-5.08, 6.19, 37.63], [-2.06, 6.57, 37.5], [0.88, 5.1, 36.36], [-7.2, 7.25, 36.06], [-3.78, 7.43, 35.84], [-1.7, 4.5, 35.75], [0.99, 5.04, 33.33], [-5.96, 6.62, 33.28], [-2.54, 6.8, 32.99], [-1.56, 4.45, 32.66], [1.39, 2.88, 31.58], [-4.68, 7.83, 31.46], [-1.72, 6.4, 30.59], [-0.78, 4.0, 30.18], [-6.4, 8.77, 29.82], [-4.21, 5.72, 29.89]], "largest_force_eV_per_A": 0.064}, "run_times": ["structure search with the learned potential PET-MAD and D3 (165 atoms): 210 s on 16 vCPUs (AMD EPYC).", "r²SCAN+rVV10 potentials and edges of a bulk crystal in our DFT code (7 atoms): 5 s on 16 vCPUs (AMD EPYC).", "HSE06 band edges of a bulk crystal in our DFT code (7 atoms): 9 s on 16 vCPUs (AMD EPYC).", "r²SCAN+rVV10 relaxation of a slab in our DFT code, 3 runs (60 to 165 atoms): 85 to 767 s each on 16 vCPUs (AMD EPYC, Intel Xeon).", "r²SCAN+rVV10 single point of a slab in our DFT code (165 atoms): 430 s on 60 vCPUs (Intel Xeon).", "r²SCAN+rVV10 single point of a slab in our DFT code, 2 runs (60 to 105 atoms): 141 to 263 s each on 16 vCPUs (Intel Xeon)."]}